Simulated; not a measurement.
{"property": "binding of a point defect to a dislocation", "host": "Mo", "host_structure": "bcc", "dislocation": "1/2⟨111⟩ edge dislocation", "burgers_vector": "1/2⟨111⟩, 2.71 Å long", "line": "⟨112⟩", "glide_plane": "{110}", "defect": "Rh in place of Mo", "series": ["Substitutes for Mo, and its vacancy, at the 1/2⟨111⟩ edge dislocation in Mo, by defect", "Rh in place of Mo at the dislocations of Mo, by dislocation", "Substitutional Rh at the 1/2⟨111⟩ edge dislocation in bcc elements, by host"], "definition": "The defect's energy in the perfect crystal less that at its best place found at the core, each over the same cell without it, so that a positive value means attraction. The defect is defined by the atoms added and removed, and may take any shape.", "cell": "A periodic cell of 609 atoms, 7.7 Å long along the line, has two straight dislocations of opposite sign. Each lies 24 Å from the nearest other, and the cell was strained to cancel its mean normal stresses across the line, which leaves shear stresses of up to 0.1 GPa. One dislocation takes the defect.", "method": "Plane-wave PAW DFT in our DFT code, at 0 K, with no vibrations or spin–orbit coupling. Every run has a cutoff of 330 eV (the middle of its fade, and below the program's default for many elements) and Gaussian smearing of 0.25 eV. PBEsol relaxed the structures, at its own lattice. The values in r²SCAN and RPBE are single points on those, scaled to each one's own volume. Each supercell's energy follows our DFT code's search for lower electronic states, magnetic ones included. The reference is a perfect supercell of 216 atoms with the same length along the line. Forces are under 0.02 eV/Å, with the atoms over 11 Å across the line from the defect held, on a 1×1×2 k-mesh that is shifted by a quarter step. Half-shifted meshes of 2×2×8 and 3×3×8 in the two cells, run from the same moments with no new search, change PBEsol's binding by +0.05 eV, which is added to each method's value. They also decide between places within 0.08 eV.", "search": "At the core the learned potential PET-MAD made 48 relaxations, from unlike sites and from random leaps. DFT relaxed 6 structures: the lowest of those and some sites picked for their strain or bonding. The perfect crystal was searched likewise, with 1 in DFT.", "known_errors": "This kind of calculation narrowly missed its check against measurements. r²SCAN gave 9 of 13 bindings within a factor of 1.5 (median error 18%), while H in Al, N in Fe, O in Ta and Ag in Al were 36 to 70% too weak. Differences between like cases had 13 of 16 signs right, but a median error of 53%, where 50% was allowed. That covers only the hosts Al, Fe, Ni, Cu, Ag, Ta and W. In a test with embedded-atom potentials, this cell bound a vacancy 6% more strongly in W and 2% more strongly in Fe than a cell over twice as wide. In 5 DFT repeats, a line at least half as long again changed the binding by 0.015 eV (3%) on average. In 11 random cases, a search twice as wide and from another seed changed none by over 0.03 eV (3%). On nine bindings in Al, Cu, Mo and W, eight of them in smaller cells, r²SCAN in VASP differed by 0.012 eV (2%) on average, and by at most 0.035 eV (9%). On 27 in Al, Nb and Ta it differed by 0.029 eV (4%) on average, and most for Fe, whose moments differed too: by 0.12 eV (14%) in Ta, and by 0.23 eV in Nb, where our DFT code found no binding. In 58 tests of r²SCAN, PBEsol and RPBE on small cells, these settings gave forces within 0.5% of those at 600 eV with the default cores.", "binding_energy_eV": {"PBEsol": 1.09, "r²SCAN": 1.16, "RPBE": 1.03}, "agreement": "All find attraction. They span 0.13 eV, or 12% of their mean size.", "by_place": {"about": "PBEsol's binding at each unlike place that it relaxed, on the relaxations' mesh, plus the finer meshes' change of the best place's binding. So the other rows can be 0.1 eV off.", "columns": ["x from the core's middle (Å)", "y", "the clean site's volume (% over the crystal's)", "nearest atoms", "binding (eV)"], "rows": [[-0.2, -0.7, -3.3, "12 Mo at 2.48–2.98 Å", 1.09], [0.7, -0.7, -3.4, "12 Mo at 2.48–2.99 Å", 1.06], [-1.9, -0.7, -2.7, "12 Mo at 2.48–3.06 Å", 0.86], [0.3, 1.8, 15.5, "11 Mo at 2.62–3.26 Å", 0.66], [-0.2, -2.9, -4.9, "14 Mo at 2.62–3.10 Å", 0.23], [-4.7, -13.9, 0.0, "14 Mo at 2.74–3.10 Å", -0.02, "between the dislocations"]]}, "structures_in_PBEsol": {"about": "Of the main states. Atoms are given in Å from the guest, with z along the line, and at the core y normal to {110}. The crystal's nearest neighbours are 2.71 Å apart. A Löwdin charge depends on its basis, and suits only a comparison of the two places.", "clean_core": {"atoms_unlike_the_crystal's_by_common_neighbour_analysis_in_7.67_ang_of_line": {"other": 12}}, "at_the_core": {"ang_from_the_core's_middle": 0.8, "side": "the extra half-plane's (compressed)", "clean_site's_Voronoi_volume_percent_over_the_crystal's": -3.3, "nearest_atoms": "12 Mo at 2.48–2.98 Å", "ang_off_its_site": 0.09, "host_atoms_that_moved_over_0.3_bonds": 0, "Lowdin_charge_e": 0.17, "moment_added_to_the_cell_muB": 0.0, "atoms": ["Rh 0.00 0.00 0.00", "Mo 2.47 0.23 0.09", "Mo -2.47 0.25 -0.09", "Mo -0.87 -2.13 1.29", "Mo 0.87 -2.14 -1.29", "Mo 0.81 0.10 2.63", "Mo -0.81 0.11 -2.63", "Mo 0.61 2.39 1.29", "Mo -0.65 2.39 -1.28", "Mo 1.61 0.13 -2.41", "Mo -1.61 0.15 2.42", "Mo -1.71 -2.07 -1.27", "Mo 1.71 -2.08 1.28", "Mo 2.72 2.52 -1.21", "Mo -2.74 2.53 1.22"]}, "in_the_perfect_crystal": {"nearest_atoms": "14 Mo at 2.75–3.08 Å", "ang_off_its_site": 0.0, "host_atoms_that_moved_over_0.3_bonds": 0, "Lowdin_charge_e": 0.17, "moment_added_to_the_cell_muB": 0.0, "atoms": ["Rh 0.00 0.00 0.00", "Mo 2.75 0.00 0.00", "Mo 0.91 -2.24 -1.30", "Mo -0.92 -2.24 1.30", "Mo -2.75 0.00 -0.01", "Mo 0.91 0.00 2.59", "Mo -0.92 2.25 1.30", "Mo 0.91 2.25 -1.30", "Mo -0.92 0.00 -2.60", "Mo -1.78 0.00 2.50", "Mo 1.78 0.00 -2.50", "Mo 1.77 -2.17 1.26", "Mo -1.78 -2.17 -1.26", "Mo 1.77 2.18 1.25", "Mo -1.78 2.18 -1.26"]}}, "run_times": ["PBEsol relaxation of the host alone in the dipole's cell, with a search for lower electronic states, in our DFT code (609 atoms): 185 s on one H200.", "a search of a defect's sites and shapes, with the learned potential PET-MAD, 2 runs (216 to 609 atoms): 89 to 190 s each on 16 vCPUs (AMD EPYC).", "PBEsol relaxation of the defect in the dipole's cell, with a search for lower electronic states, in our DFT code, 2 runs (609 atoms): 162 to 164 s each on one H200.", "PBEsol relaxation of the defect in the dipole's cell, with a search for lower electronic states, in our DFT code, 4 runs (609 atoms): 161 to 178 s each on one H100.", "PBEsol single point of the host alone in the dipole's cell, on a finer mesh, in our DFT code (609 atoms): 98 s on one H100.", "PBEsol single point of the defect in the dipole's cell, on a finer mesh, in our DFT code, 2 runs (609 atoms): 79 s each on one H200.", "r²SCAN single point of the defect in the dipole's cell, with a search for lower electronic states, in our DFT code (609 atoms): 340 s on one H200.", "r²SCAN single point of the host alone in the dipole's cell, with a search for lower electronic states, in our DFT code (609 atoms): 339 s on one H100.", "RPBE single point of the defect in the dipole's cell, with a search for lower electronic states, in our DFT code (609 atoms): 148 s on one H100.", "RPBE single point of the host alone in the dipole's cell, with a search for lower electronic states, in our DFT code (609 atoms): 151 s on one H200.", "PBEsol relaxation of the host alone in the perfect supercell, with a search for lower electronic states, in our DFT code (216 atoms): 730 s on 16 vCPUs (AMD EPYC).", "PBEsol relaxation of the defect in the perfect supercell, with a search for lower electronic states, in our DFT code (216 atoms): 1,211 s on 16 vCPUs (AMD EPYC).", "PBEsol single point of the host alone in the perfect supercell, on a finer mesh, in our DFT code (216 atoms): 25 s on one H200.", "PBEsol single point of the defect in the perfect supercell, on a finer mesh, in our DFT code (216 atoms): 25 s on one H100.", "r²SCAN single point of the defect in the perfect supercell, with a search for lower electronic states, in our DFT code (216 atoms): 2,357 s on 16 vCPUs (AMD EPYC).", "r²SCAN single point of the host alone in the perfect supercell, with a search for lower electronic states, in our DFT code (216 atoms): 1,361 s on 16 vCPUs (AMD EPYC).", "RPBE single point of the defect in the perfect supercell, with a search for lower electronic states, in our DFT code (216 atoms): 1,115 s on 16 vCPUs (AMD EPYC).", "RPBE single point of the host alone in the perfect supercell, with a search for lower electronic states, in our DFT code (216 atoms): 723 s on 16 vCPUs (AMD EPYC)."]}